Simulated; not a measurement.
{"material": "Fm-3m MgS(100) on F-43m GaSb(110)", "family": "junctions of semiconductors and insulators", "design": {"substrate": "GaSb", "film": "MgS", "fit": 1}, "method": "One abrupt interface between two stoichiometric slabs in vacuum, at 0 K, with the film strained to the substrate. Indices are on the axes of each space group's standard setting. Each crystal was relaxed beforehand in r²SCAN+rVV10 in VASP. The learned potential PET-MAD ranked its faces and endings, and with D3 chose the arrangement, and but for magnetic metals and some other magnets set the film's thinning and inner displacements and each slab's far face, which DFT holds as they are. r²SCAN+rVV10 in our DFT code (PAW, 480 eV, dipole correction) relaxed up to 6 Å on each side of the interface, and the same atoms of each slab alone, for up to three pairs of endings. The values are those of the pair with the highest work of separation less the cost of its two cuts, which is the potential's less what the bare slabs gain in DFT. Band edges are those of the unstrained bulk crystals in HSE06, plus any spin–orbit shift from r²SCAN in VASP, lined up by the atoms' potentials in each slab's middle, and followed to the interface along any field there.", "check_against_measurements": {"summary": "The valence offsets were compared with published measurements on 103 pairs, whatever face was measured, and the conduction offsets on 40, many of them derived from measured gaps. They were 0.91 and 0.93 eV off (root mean square). Half of the valence offsets were within 0.38 eV, but 19 missed by over 1 eV, and the worst by 3.9 eV. Sorted afterwards, those with a face that is said to be made neutral by a partly filled plane, or with a warning of a field, did no better than predicting no change, and those with a gap of over 6 eV were about 1.2 eV off. The work and the dipole are unchecked. About a fifth of the library was added after this comparison: most of its magnets, ordered alloys and semimetals, every crystal of over 24 atoms, and those with Pr, Nd or a noble gas.", "properties": {"valence offset": {"bar": "missed, with a mean error in a change of 0.92 eV, against a bar of 0.35 and 1.76 for predicting no change", "least_change_taken_as_resolved": "0.95 eV"}, "conduction offset": {"bar": "missed, with a mean error in a change of 0.70 eV, against a bar of 0.35 and 1.42 for predicting no change", "least_change_taken_as_resolved": "0.95 eV"}}}, "known_limit": "Our DFT code often warns that a k-mesh, which is shifted off Γ, lacks the crystal's symmetry. For 107 bulk crystals with that warning, the HSE06 gaps were within 0.1 eV of VASP's. Its effect on the slabs is untested.", "warnings": ["Nothing tests how far the two crystals would react in time, or whether this interface could be grown. Other faces, endings or oxygen contents can give very different values."], "substrate": {"formula": "GaSb", "space_group": "F-43m", "lattice_lengths_A": [6.11, 6.11, 6.11], "face": "(110)", "cells_in_the_ending": 1, "outer_planes_before_relaxing": "GaSb, GaSb at 2.2 Å", "on_the_relaxed_bare_face": "each element's outermost atom lies at a depth of 0.0 Å for Sb and 0.8 Å for Ga", "hse06_gap_eV": 0.61, "r2scan_rvv10_gap_without_spin_orbit_coupling_eV": 0.49, "spin_orbit_coupling_included": true, "bare_ionisation_energy_eV": 4.57, "bare_electron_affinity_eV": 3.95}, "film": {"formula": "MgS", "space_group": "Fm-3m", "lattice_lengths_A": [5.18, 5.18, 5.18], "face": "(100)", "cells_in_the_ending": 1, "outer_planes_before_relaxing": "MgS, MgS at 2.6 Å", "on_the_relaxed_bare_face": "each element's outermost atom lies at a depth of 0.0 Å for S and 0.2 Å for Mg", "note": "The lattice lengths are the unstrained crystal's, and the bare levels the strained film's.", "hse06_gap_eV": 3.83, "r2scan_rvv10_gap_without_spin_orbit_coupling_eV": 3.46, "spin_orbit_coupling_included": false, "bare_ionisation_energy_eV": 6.0, "bare_electron_affinity_eV": 2.17}, "fit": "6 cells of MgS(100) on 3 of GaSb(110), with [011] along [1-1-2], in 79.2 Å² and 150 atoms; the film is strained by +2.1% and −3.7% in the plane and +0.6% along its normal", "values": {"valence_offset_eV": -1.33, "conduction_offset_eV": 1.89, "work_of_separation_J_per_m2": 0.25, "shortest_distance_across_A": 3.27, "interface_dipole_eV": 0.1, "alignment": "straddling (type I), with the lower conduction edge in GaSb and the higher valence edge in GaSb"}, "standard_errors": {}, "definitions": {"valence_offset_eV": "The film's valence edge less the substrate's.", "conduction_offset_eV": "The film's conduction edge less the substrate's.", "work_of_separation_J_per_m2": "The energy to part the interface into two relaxed slabs, with the film still strained.", "shortest_distance_across_A": "The shortest distance between an atom of the substrate and one of the film.", "interface_dipole_eV": "How far joining raises the film's levels against the substrate's, from where a common vacuum level puts them."}, "search": ["the learned potential PET-MAD, with D3's dispersion, relaxed 32 placings, and has a work of separation of 0.24 J/m² for this one", "GaSb ends, before relaxing and in one cell of its face, in GaSb, GaSb at 2.2 Å", "MgS ends, before relaxing and in one cell of its face, in MgS, MgS at 2.6 Å"], "other_endings": [], "bonding": "shortest distance across 3.27 Å (Mg–Sb, the film's atom first); contacts within 1.17 times their covalent radii and 0.7 Å of both atoms' shortest: Mg–Sb 1.3 per nm² at 3.27 Å", "structure": {"cell_A": [[4.32, 6.11, 0.0], [-8.64, 6.11, 0.0], [0.0, 0.0, 56.0]], "symbols": "Ga Sb Ga Sb Ga Sb Ga Sb Ga Sb Ga Sb Ga Sb Ga Sb Ga Sb Ga Sb Ga Sb Ga Sb Ga Sb Ga Sb Ga Sb Ga Sb Ga Sb Ga Sb Ga Sb Ga Sb Ga Sb Ga Sb Ga Sb Ga Sb Ga Sb Ga Sb Ga Sb Ga Sb Ga Sb Ga Sb Ga Sb Ga Sb Ga Sb Mg S Mg S Mg S Mg S Mg S Mg S Mg S Mg S Mg S Mg S Mg S Mg S Mg S Mg S Mg S Mg S Mg S Mg S Mg S Mg S Mg S Mg S Mg S Mg S Mg S Mg S Mg S Mg S Mg S Mg S Mg S Mg S Mg S Mg S Mg S Mg S Mg S Mg S Mg S Mg S Mg S Mg S", "substrate_atoms": 66, "positions_from_the_learned_potential_A": [[-0.01, 6.57, 8.26], [-2.17, 7.85, 7.48], [-2.16, 9.14, 9.82], [-4.32, 4.57, 9.95], [-4.32, 6.12, 12.09], [-2.16, 7.66, 12.06], [-2.16, 9.16, 14.24], [-4.32, 10.69, 14.24], [-4.32, 6.11, 16.4], [-2.16, 7.64, 16.4], [-2.16, 9.16, 18.56], [-4.32, 10.69, 18.56], [-4.32, 6.11, 20.72], [-2.16, 7.64, 20.72], [-2.16, 9.16, 22.88], [-4.32, 10.69, 22.88], [-4.32, 6.13, 25.02], [-2.15, 7.66, 25.07], [-2.16, 9.13, 27.31], [-4.34, 10.64, 27.16], [-4.3, 6.5, 28.88], [-2.14, 7.79, 29.63], [-4.33, 6.57, 8.26], [-6.49, 7.85, 7.48], [-6.48, 9.14, 9.82], [-4.32, 10.68, 9.95], [0.0, 0.01, 12.09], [-6.48, 7.66, 12.06], [-6.48, 9.16, 14.24], [0.0, 4.58, 14.24], [0.0, 0.0, 16.4], [-6.48, 7.64, 16.4], [2.16, 3.05, 18.56], [0.0, 4.58, 18.56], [0.0, 0.0, 20.72], [-6.48, 7.64, 20.72], [-6.48, 9.16, 22.88], [0.0, 4.58, 22.88], [-8.64, 6.11, 25.03], [-6.49, 7.65, 25.06], [-6.51, 9.12, 27.3], [-0.0, 4.58, 27.19], [-0.01, 0.41, 28.83], [-6.48, 7.75, 29.6], [-0.01, 0.46, 8.26], [-2.17, 1.74, 7.48], [-2.16, 3.03, 9.82], [0.0, 4.57, 9.95], [0.0, 6.12, 12.09], [-2.16, 1.55, 12.06], [-2.16, 3.05, 14.24], [-4.32, 4.58, 14.24], [0.0, 6.11, 16.4], [2.16, 7.64, 16.4], [-2.16, 3.05, 18.56], [-4.32, 4.58, 18.56], [0.0, 6.11, 20.72], [2.16, 7.64, 20.72], [-2.16, 3.05, 22.88], [-4.32, 4.58, 22.88], [0.01, 6.12, 25.03], [-2.15, 1.54, 25.04], [-2.16, 3.01, 27.26], [-4.31, 4.56, 27.15], [0.04, 6.55, 28.91], [-2.11, 1.75, 29.59], [-4.91, 10.36, 48.33], [1.21, 3.74, 48.52], [1.21, 3.74, 45.9], [-7.07, 7.3, 45.81], [-1.31, 3.23, 43.24], [1.21, 3.74, 43.24], [1.21, 3.74, 40.63], [0.85, 6.28, 40.63], [-1.31, 3.23, 38.03], [1.21, 3.74, 38.03], [1.21, 3.73, 35.38], [-1.31, 3.23, 35.44], [-1.32, 3.22, 32.9], [1.21, 3.77, 32.76], [-2.03, 8.32, 48.33], [-4.55, 7.81, 48.52], [-4.55, 7.81, 45.9], [-4.19, 5.26, 45.81], [-7.07, 7.3, 43.24], [-4.55, 7.81, 43.24], [-4.55, 7.81, 40.63], [-4.91, 10.36, 40.63], [-7.07, 7.3, 38.03], [-4.55, 7.81, 38.03], [-4.54, 7.82, 35.39], [-7.06, 7.3, 35.44], [-7.06, 7.33, 32.88], [-4.54, 7.81, 32.81], [0.85, 6.29, 48.33], [-1.67, 5.77, 48.52], [-1.67, 5.78, 45.9], [-1.31, 3.23, 45.81], [-4.19, 5.27, 43.24], [-1.67, 5.78, 43.24], [-1.67, 5.78, 40.63], [-2.03, 8.32, 40.63], [-4.19, 5.27, 38.03], [-1.67, 5.78, 38.03], [-1.67, 5.78, 35.37], [-4.19, 5.26, 35.47], [-4.19, 5.26, 32.99], [-1.68, 5.75, 32.74], [-7.07, 7.3, 48.33], [-0.95, 0.68, 48.52], [-0.95, 0.68, 45.9], [-4.91, 10.36, 45.81], [0.85, 6.28, 43.24], [-0.95, 0.68, 43.24], [-0.95, 0.68, 40.63], [-1.31, 3.23, 40.63], [0.85, 6.28, 38.03], [-0.95, 0.68, 38.03], [-0.94, 0.69, 35.39], [0.85, 6.28, 35.47], [0.85, 6.28, 32.98], [3.38, 6.77, 32.79], [-4.19, 5.27, 48.33], [-6.71, 4.76, 48.52], [-6.71, 4.76, 45.9], [-2.03, 8.32, 45.81], [-4.91, 10.36, 43.24], [-6.71, 4.76, 43.24], [-6.71, 4.76, 40.63], [-7.07, 7.3, 40.63], [-4.91, 10.36, 38.03], [-6.71, 4.76, 38.03], [-6.71, 4.76, 35.36], [-4.91, 10.36, 35.46], [-4.91, 10.35, 32.97], [-6.7, 4.78, 32.73], [-1.31, 3.23, 48.33], [-3.83, 2.72, 48.52], [-3.83, 2.72, 45.9], [0.85, 6.28, 45.81], [-2.03, 8.32, 43.24], [-3.83, 2.72, 43.24], [-3.83, 2.72, 40.63], [-4.19, 5.27, 40.63], [-2.03, 8.32, 38.03], [-3.83, 2.72, 38.03], [-3.84, 2.72, 35.39], [-2.03, 8.32, 35.42], [-2.03, 8.34, 32.82], [-3.83, 2.71, 32.79]], "relaxed_positions_A": [[-0.01, 6.57, 8.26], [-2.17, 7.85, 7.48], [-2.16, 9.14, 9.82], [-4.32, 4.57, 9.95], [-4.32, 6.12, 12.09], [-2.16, 7.66, 12.06], [-2.16, 9.16, 14.24], [-4.32, 10.69, 14.24], [-4.32, 6.11, 16.4], [-2.16, 7.64, 16.4], [-2.16, 9.16, 18.56], [-4.32, 10.69, 18.56], [-4.32, 6.11, 20.72], [-2.16, 7.64, 20.72], [-2.16, 9.16, 22.88], [-4.32, 10.69, 22.88], [-4.32, 6.13, 25.02], [-2.15, 7.66, 25.07], [-2.16, 9.13, 27.29], [-4.34, 10.63, 27.17], [-4.3, 6.51, 28.88], [-2.15, 7.82, 29.62], [-4.33, 6.57, 8.26], [-6.49, 7.85, 7.48], [-6.48, 9.14, 9.82], [-4.32, 10.68, 9.95], [0.0, 0.01, 12.09], [-6.48, 7.66, 12.06], [-6.48, 9.16, 14.24], [0.0, 4.58, 14.24], [0.0, 0.0, 16.4], [-6.48, 7.64, 16.4], [2.16, 3.05, 18.56], [0.0, 4.58, 18.56], [0.0, 0.0, 20.72], [-6.48, 7.64, 20.72], [-6.48, 9.16, 22.88], [0.0, 4.58, 22.88], [-8.64, 6.1, 25.03], [-6.49, 7.65, 25.06], [-6.51, 9.11, 27.28], [-0.0, 4.57, 27.19], [-0.01, 0.42, 28.84], [-6.48, 7.78, 29.59], [-0.01, 0.46, 8.26], [-2.17, 1.74, 7.48], [-2.16, 3.03, 9.82], [0.0, 4.57, 9.95], [0.0, 6.12, 12.09], [-2.16, 1.55, 12.06], [-2.16, 3.05, 14.24], [-4.32, 4.58, 14.24], [0.0, 6.11, 16.4], [2.16, 7.64, 16.4], [-2.16, 3.05, 18.56], [-4.32, 4.58, 18.56], [0.0, 6.11, 20.72], [2.16, 7.64, 20.72], [-2.16, 3.05, 22.88], [-4.32, 4.58, 22.88], [0.0, 6.12, 25.03], [-2.15, 1.54, 25.04], [-2.17, 3.01, 27.23], [-4.32, 4.55, 27.15], [0.03, 6.55, 28.9], [-2.12, 1.78, 29.58], [-4.91, 10.36, 48.34], [1.22, 3.74, 48.53], [1.22, 3.74, 45.91], [-7.06, 7.3, 45.83], [-1.3, 3.23, 43.26], [1.22, 3.74, 43.26], [1.22, 3.74, 40.65], [0.86, 6.28, 40.65], [-1.3, 3.23, 38.04], [1.22, 3.74, 38.04], [1.21, 3.73, 35.39], [-1.31, 3.23, 35.44], [-1.31, 3.22, 32.91], [1.22, 3.77, 32.76], [-2.03, 8.32, 48.34], [-4.55, 7.81, 48.53], [-4.54, 7.81, 45.91], [-4.18, 5.26, 45.83], [-7.06, 7.3, 43.26], [-4.54, 7.81, 43.26], [-4.54, 7.81, 40.65], [-4.9, 10.36, 40.65], [-7.06, 7.3, 38.04], [-4.54, 7.81, 38.04], [-4.54, 7.81, 35.41], [-7.06, 7.3, 35.44], [-7.05, 7.33, 32.9], [-4.53, 7.81, 32.8], [0.85, 6.29, 48.34], [-1.67, 5.77, 48.53], [-1.66, 5.78, 45.91], [-1.3, 3.23, 45.83], [-4.18, 5.27, 43.26], [-1.66, 5.77, 43.26], [-1.66, 5.77, 40.65], [-2.02, 8.32, 40.65], [-4.18, 5.27, 38.04], [-1.66, 5.77, 38.04], [-1.67, 5.78, 35.39], [-4.18, 5.26, 35.46], [-4.19, 5.26, 32.98], [-1.67, 5.75, 32.73], [-7.07, 7.3, 48.34], [-0.95, 0.68, 48.53], [-0.94, 0.68, 45.91], [-4.9, 10.36, 45.83], [0.86, 6.28, 43.26], [-0.94, 0.68, 43.26], [-0.94, 0.68, 40.65], [-1.3, 3.23, 40.65], [0.86, 6.28, 38.04], [-0.94, 0.68, 38.04], [-0.93, 0.69, 35.41], [0.86, 6.28, 35.47], [0.85, 6.29, 32.98], [3.38, 6.77, 32.78], [-4.19, 5.27, 48.34], [-6.71, 4.76, 48.53], [-6.7, 4.76, 45.91], [-2.02, 8.32, 45.83], [-4.9, 10.36, 43.26], [-6.7, 4.76, 43.26], [-6.7, 4.76, 40.65], [-7.06, 7.3, 40.65], [-4.9, 10.36, 38.04], [-6.7, 4.76, 38.04], [-6.71, 4.76, 35.38], [-4.9, 10.36, 35.46], [-4.9, 10.35, 32.96], [-6.7, 4.78, 32.72], [-1.31, 3.23, 48.34], [-3.83, 2.72, 48.53], [-3.82, 2.72, 45.91], [0.86, 6.28, 45.83], [-2.02, 8.32, 43.26], [-3.82, 2.72, 43.26], [-3.82, 2.72, 40.65], [-4.18, 5.27, 40.65], [-2.02, 8.32, 38.04], [-3.82, 2.72, 38.04], [-3.83, 2.72, 35.4], [-2.02, 8.32, 35.43], [-2.02, 8.33, 32.84], [-3.83, 2.72, 32.79]], "largest_force_eV_per_A": 0.024}, "run_times": ["structure search with the learned potential PET-MAD and D3 (150 atoms): 144 s on 16 vCPUs (AMD EPYC).", "r²SCAN+rVV10 potentials and edges of a bulk crystal in our DFT code, 2 runs (2 atoms): 3 to 4 s each on 16 vCPUs (AMD EPYC).", "HSE06 band edges of a bulk crystal in our DFT code, 2 runs (2 atoms): 4 to 8 s each on 16 vCPUs (AMD EPYC).", "r²SCAN+rVV10 relaxation of a slab in our DFT code, 3 runs (66 to 150 atoms): 84 to 218 s each on 16 vCPUs (Intel Xeon).", "r²SCAN+rVV10 single point of a slab in our DFT code, 3 runs (66 to 150 atoms): 51 to 223 s each on 16 vCPUs (AMD EPYC, Intel Xeon)."]}